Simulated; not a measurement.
{"formula": "Ag(IO3)2", "space_group": "P2_1", "property": "altermagnetism and spin splitting", "method": {"name": "r²SCAN", "program": "dft", "known_error": "Its classing of a given order agreed with a second analysis for all 137 antiferromagnets in our tests, so it is as sure as the calculated order and structure."}, "notes": ["These values belong to the calculated collinear order, which may well not be the real one, and another order would have others.", "The values leave out spin–orbit coupling.", "The remaining notes are on the crystal's structure and ground state.", "r²SCAN can choose the wrong magnetic order, or give one to a crystal that really has none."], "caution": "The crystal's structure or ground state is in some doubt; see the notes after the results.", "structure": {"cell": {"a": 5.91, "b": 4.908, "c": 9.898, "beta": 97.13}, "sites": [["Ag", "2a", 0.2228, 0, 0.2443], ["I", "2a", 0.2634, 0.5984, 0.5719], ["I", "2a", 0.2623, 0.0809, 0.9049], ["O", "2a", 0.0255, 0.8037, 0.6089], ["O", "2a", 0.1122, 0.3223, 0.7816], ["O", "2a", 0.1488, 0.2169, 0.0553], ["O", "2a", 0.354, 0.7984, 0.4313], ["O", "2a", 0.4638, 0.7461, 0.0833], ["O", "2a", 0.473, 0.7439, 0.7057]], "relaxed_in": "r²SCAN", "starting_structure": "a guess, made by putting other elements into another crystal's structure, and relaxing or resizing it with learned potentials"}, "values": {"is_altermagnet": false, "largest_spin_moment_within_a_sphere_μB": 0.48, "best_other_order_less_best_altermagnet_meV_per_magnetic_atom": -3.7}, "ground_state": {"method": "r²SCAN", "program": "dft", "energy_above_hull_meV_per_atom": 24, "magnetic_order": "antiferromagnetic"}, "notes_on_the_results": {"notes": ["In the calculated order, spins are parallel out to 5.76 Å, and opposed in all of the Ag–Ag pairs at 5.91 Å and in none at 6.19 Å. The real crystal's pattern can be another.", "It isn't an altermagnet, since a translation takes one spin's atoms to the other's, which makes the two spins' bands the same at every k-point. Of the orders that were searched, the best altermagnet lies 3.7 meV per Ag higher. That compares the best order of each sort on the structure and k-points of the search's rougher runs, and so leaves out what each gains by relaxing.", "The remaining notes are on the crystal's structure and ground state.", "Without a U, the gap in r²SCAN of a compound with moments on an open d shell can be several times too narrow."]}}